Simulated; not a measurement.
{"formula": "BaAsF5", "space_group": "P-1", "property": "infrared spectrum", "method": {"name": "r²SCAN, from the harmonic vibrations at Γ and the Born charges", "program": "dft", "known_error": "In our tests of r²SCAN on 200 measured infrared and Raman lines of 41 crystals, half of the frequencies were within 1.6% and nine in ten within 7%, soft ones worst, but no intensity was compared with a measurement."}, "notes": ["By symmetry, the optical modes are 21Ag, seen in Raman spectra alone; and 18Au, seen in infrared spectra alone.", "Only a few kinds of bond are examined in naming a mode's motion, so it may also stretch others.", "The lines are at their harmonic, transverse frequencies. Stability away from Γ wasn't calculated. Intensities are areas, averaged over directions and for a mole of the formula as it's written. A relative one has the largest as 100, and is null where symmetry forbids the line. Only the main shares of the kinetic energy are given.", "The remaining notes are on the crystal's structure and ground state.", "The gap of a halide in r²SCAN is typically 25 to 35% too narrow, by our tests."], "structure": {"cell": {"a": 4.587, "b": 6.044, "c": 8.267, "alpha": 91.64, "beta": 103.64, "gamma": 90.13}, "sites": [["Ba", "2i", 0.1918, 0.2631, 0.3563], ["As", "2i", 0.323, 0.2186, 0.8441], ["F", "2i", 0.0596, 0.7401, 0.2565], ["F", "2i", 0.221, 0.956, 0.912], ["F", "2i", 0.2481, 0.3443, 0.0348], ["F", "2i", 0.3043, 0.5229, 0.6239], ["F", "2i", 0.3115, 0.0141, 0.6251]], "relaxed_in": "r²SCAN", "starting_structure": "a guess, made by putting other elements into another crystal's structure, and relaxing or resizing it with learned potentials"}, "values": {"infrared_active_lines": 18, "strongest_line_cm-1": 202, "its_intensity_km_per_mol": 434, "total_intensity_km_per_mol": 1947, "highest_polar_longitudinal_frequency_cm-1": 642, "lines": [{"frequency_cm-1": 47, "symmetry": "Au", "relative_intensity": 5, "raman_active": false, "kinetic_energy": "F 58%, Ba 31%"}, {"frequency_cm-1": 67, "symmetry": "Ag", "relative_intensity": null, "raman_active": true, "kinetic_energy": "Ba 51%, F 26%, As 23%"}, {"frequency_cm-1": 70, "symmetry": "Ag", "relative_intensity": null, "raman_active": true, "kinetic_energy": "Ba 54%, As 28%, F 18%"}, {"frequency_cm-1": 80, "symmetry": "Ag", "relative_intensity": null, "raman_active": true, "kinetic_energy": "F 43%, Ba 33%, As 23%"}, {"frequency_cm-1": 85, "symmetry": "Au", "relative_intensity": 14, "raman_active": false, "kinetic_energy": "F 64%, Ba 27%"}, {"frequency_cm-1": 93, "symmetry": "Au", "relative_intensity": 1, "raman_active": false, "kinetic_energy": "F 60%, Ba 20%, As 20%"}, {"frequency_cm-1": 97, "symmetry": "Ag", "relative_intensity": null, "raman_active": true, "kinetic_energy": "F 43%, Ba 39%, As 17%"}, {"frequency_cm-1": 103, "symmetry": "Au", "relative_intensity": 16, "raman_active": false, "kinetic_energy": "F 67%, Ba 24%"}, {"frequency_cm-1": 104, "symmetry": "Ag", "relative_intensity": null, "raman_active": true, "kinetic_energy": "F 37%, As 33%, Ba 30%"}, {"frequency_cm-1": 113, "symmetry": "Ag", "relative_intensity": null, "raman_active": true, "kinetic_energy": "F 71%, Ba 24%"}, {"frequency_cm-1": 125, "symmetry": "Ag", "relative_intensity": null, "raman_active": true, "kinetic_energy": "F 48%, Ba 42%"}, {"frequency_cm-1": 126, "symmetry": "Au", "relative_intensity": 11, "raman_active": false, "kinetic_energy": "F 68%, Ba 23%"}, {"frequency_cm-1": 132, "symmetry": "Au", "relative_intensity": 9, "raman_active": false, "kinetic_energy": "F 59%, As 27%"}, {"frequency_cm-1": 141, "symmetry": "Ag", "relative_intensity": null, "raman_active": true, "kinetic_energy": "F 73%, As 17%"}, {"frequency_cm-1": 162, "symmetry": "Au", "relative_intensity": 18, "raman_active": false, "kinetic_energy": "F 84%"}, {"frequency_cm-1": 171, "symmetry": "Ag", "relative_intensity": null, "raman_active": true, "kinetic_energy": "F 94%"}, {"frequency_cm-1": 179, "symmetry": "Ag", "relative_intensity": null, "raman_active": true, "kinetic_energy": "F 77%"}, {"frequency_cm-1": 196, "symmetry": "Au", "relative_intensity": 10, "raman_active": false, "kinetic_energy": "F 92%"}, {"frequency_cm-1": 202, "symmetry": "Au", "relative_intensity": 100, "raman_active": false, "kinetic_energy": "F 75%, As 23%"}, {"frequency_cm-1": 213, "symmetry": "Ag", "relative_intensity": null, "raman_active": true, "kinetic_energy": "F 91%"}, {"frequency_cm-1": 214, "symmetry": "Au", "relative_intensity": 40, "raman_active": false, "kinetic_energy": "F 80%, As 16%"}, {"frequency_cm-1": 220, "symmetry": "Ag", "relative_intensity": null, "raman_active": true, "kinetic_energy": "F 92%"}, {"frequency_cm-1": 240, "symmetry": "Au", "relative_intensity": 34, "raman_active": false, "kinetic_energy": "F 89%"}, {"frequency_cm-1": 251, "symmetry": "Ag", "relative_intensity": null, "raman_active": true, "kinetic_energy": "F 91%"}, {"frequency_cm-1": 260, "symmetry": "Au", "relative_intensity": 7, "raman_active": false, "kinetic_energy": "F 92%"}, {"frequency_cm-1": 271, "symmetry": "Ag", "relative_intensity": null, "raman_active": true, "kinetic_energy": "F 95%"}, {"frequency_cm-1": 282, "symmetry": "Ag", "relative_intensity": null, "raman_active": true, "kinetic_energy": "F 96%"}, {"frequency_cm-1": 302, "symmetry": "Au", "relative_intensity": 10, "raman_active": false, "kinetic_energy": "F 92%"}, {"frequency_cm-1": 313, "symmetry": "Ag", "relative_intensity": null, "raman_active": true, "kinetic_energy": "F 86%"}, {"frequency_cm-1": 328, "symmetry": "Au", "relative_intensity": 2, "raman_active": false, "kinetic_energy": "F 86%"}, {"frequency_cm-1": 336, "symmetry": "Ag", "relative_intensity": null, "raman_active": true, "kinetic_energy": "F 88%"}, {"frequency_cm-1": 337, "symmetry": "Au", "relative_intensity": 2, "raman_active": false, "kinetic_energy": "F 94%"}, {"frequency_cm-1": 346, "symmetry": "Ag", "relative_intensity": null, "raman_active": true, "kinetic_energy": "F 90%"}, {"frequency_cm-1": 484, "symmetry": "Ag", "relative_intensity": null, "raman_active": true, "kinetic_energy": "F 82%, As 18%", "motion": "stretches As–F"}, {"frequency_cm-1": 490, "symmetry": "Au", "relative_intensity": 62, "raman_active": false, "kinetic_energy": "F 83%, As 16%", "motion": "stretches As–F"}, {"frequency_cm-1": 538, "symmetry": "Au", "relative_intensity": 62, "raman_active": false, "kinetic_energy": "F 82%, As 18%", "motion": "stretches As–F"}, {"frequency_cm-1": 553, "symmetry": "Ag", "relative_intensity": null, "raman_active": true, "kinetic_energy": "F 78%, As 22%", "motion": "stretches As–F"}, {"frequency_cm-1": 592, "symmetry": "Ag", "relative_intensity": null, "raman_active": true, "kinetic_energy": "F 80%, As 20%", "motion": "stretches As–F"}, {"frequency_cm-1": 606, "symmetry": "Au", "relative_intensity": 45, "raman_active": false, "kinetic_energy": "F 81%, As 19%", "motion": "stretches As–F"}]}, "ground_state": {"method": "r²SCAN", "program": "dft", "energy_above_hull_meV_per_atom": 0, "magnetic_order": "none"}, "notes_on_the_results": {"notes": ["The Born charges, as means over directions and each element's atoms, are 2.70 for Ba, 3.27 for As and −1.19 for F. A line's dipole needn't follow from the mean Born charges, since their principal values run from 2.54 to 4.14 for As and from −2.34 to −0.49 for F."]}, "run_times": {"this_property": ["r²SCAN DFPT Γ-point phonons, permittivity and Born charges with their ground state (14 atoms, 40 k-points, further k-points of its own for the field's response): 37 s on 16 vCPUs (Intel Xeon)."]}}